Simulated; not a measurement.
{"property": "ideal tensile strength", "host": "FeAl", "host_structure": "B2", "load": "tension along [1 1 1]", "series": ["Ideal strengths of B2 FeAl", "The ideal strength of B2 crystals in tension along [1 1 1]"], "definition": "The crystal is stretched along [1 1 1], which is z, with its atoms and the other five stresses relaxed. The x axis is along [1 -1 0]. The ideal strength is the first peak of the true stress against the engineering strain, along a path that keeps the cell's periodicity and the symmetry that the load leaves. It is an upper bound for a crystal with no defects, and real ones usually fail far below it.", "method": "r²SCAN, PBEsol and RPBE each relaxed the crystal and followed its own path, in VASP 6.6.1 (a patched build), in a cell of 2 atoms with 6,750 k-points and Methfessel–Paxton smearing of 0.2 eV. All values are from plane waves to 600 eV and the PAW datasets Fe_sv_GW and Al. Stresses were corrected for the basis's Pulay stress. An optimiser of ours relaxed whatever the load's symmetry leaves free, until what was left should change the stress by about 1% or 0.02 GPa, though a point, even the peak, can be some 6% high where the crystal is about to give way. The highest point was then nudged, within that symmetry, and relaxed again more tightly. A fall of under 2% or 0.12 GPa isn't counted as a peak. The peak is the highest calculated point, so its strain can be off by half a step, and its stress can be about 2% low. The runs had no spin. r²SCAN's path was tested near its highest stress, and further back if it was unstable there. The test took the phonons by finite displacements (Phonopy), at the 16 wavevectors of a supercell of 32 atoms with 200 k-points, and long waves in every direction from the elastic constants under that stress. It misses instabilities at other wavevectors, and any that has healed by that strain. Wavevectors are in the conventional cell's reciprocal vectors. There is no spin–orbit coupling, zero-point motion or temperature.", "known_errors": "On the cases calculated so far, the main method missed its check against published measurements, most of them taken from abstracts or at second hand: the limit in tension should be at least the strength of the best whiskers, nanowires and sheets, and was 2.4 times that at the median of 31 axes. But it was over 10% below in 5, mostly fcc metals along [1 1 0], whose measurements are themselves doubtful. Over all, the order was right in 84% of the pairs whose measurements differ by over 30%. In a sample of cases, a finer k-mesh with less smearing moved most peaks by under 1%, but several metals' by up to 7%. Where a curve pauses, the mesh can also decide whether that pause counts as the first peak, and so change the value severalfold. Single points in a second code, our DFT code, on the same structures gave most peak stresses within 2%, and all over 1 GPa within 6%. A metal's first slope is less certain than its peak. ", "doubts": ["r²SCAN gives the unstrained FeAl moments of up to 0.84 μB, which lower it by 41 meV an atom. It isn't a ferromagnet, so that was taken as the functional's error, and its own atoms were given no moments.", "Some of these results are doubtful; see the notes after them."], "peak_stress_GPa": {"r2SCAN": 31.6, "PBEsol": 30.0, "RPBE": 26.1}, "agreement": "The methods span 5.5 GPa, or 19% of their mean size.", "strain_at_the_peak_percent": {"r2SCAN": 25.0, "PBEsol": 25.0, "RPBE": 25.0}, "how_the_path_ends": {"r2SCAN, PBEsol and RPBE": "The stress passes through a smooth peak."}, "earlier_instability": "In r²SCAN the path becomes unstable at about 16.7% strain and 30.1 GPa, which is 95% of its highest stress, by a soft phonon at q = (0, 0.5, 0.5). Beyond that the crystal would leave this path. It may fail there, or turn into a less symmetric form that carries more, which wasn't followed.", "peak_stress_over_modulus_under_this_load_r2SCAN": 0.082, "unstrained_crystal": {"space_group": "Pm-3m (221)", "conventional_cell_to_which_the_indices_refer": {"r2SCAN": {"a_ang": 2.84}, "PBEsol": {"a_ang": 2.842}, "RPBE": {"a_ang": 2.89}}, "modulus_under_this_load_from_the_elastic_constants_r2SCAN_GPa": 384, "the_same_from_a_parabola_through_the_path's_first_three_points_r2SCAN_GPa": 382, "structure_r2SCAN": {"cell_ang": [[2.008, 1.159, 1.64], [-2.008, 1.159, 1.64], [0.0, -2.319, 1.64]], "atoms_ang": ["Fe 0.000 0.000 0.000", "Al 0.000 0.000 2.459"]}}, "path_r2SCAN": {"columns": ["strain_percent", "stress_GPa", "energy_meV_per_atom", "volume_change_percent", "strain_along_x_percent", "strain_along_y_percent", "the_Fe–Al_bond_that_stretches_most_ang"], "rows": ["0.0 | 0.02 | 0.0 | 0.0 | 0.0 | 0.0 | 2.459", "1.0 | 3.7 | 1.3 | 0.6 | -0.2 | -0.2 | 2.484", "2.5 | 8.65 | 7.9 | 1.6 | -0.5 | -0.5 | 2.521", "5.0 | 15.5 | 29.4 | 3.1 | -0.9 | -0.9 | 2.582", "7.5 | 20.8 | 61.3 | 4.6 | -1.3 | -1.3 | 2.644", "10.0 | 24.8 | 100.9 | 6.1 | -1.8 | -1.8 | 2.705", "12.5 | 27.6 | 146.0 | 7.4 | -2.3 | -2.3 | 2.767", "15.0 | 29.4 | 194.5 | 8.7 | -2.8 | -2.8 | 2.828", "17.5 | 30.4 | 244.8 | 9.9 | -3.3 | -3.3 | 2.89", "20.0 | 30.8 | 295.6 | 11.0 | -3.8 | -3.8 | 2.951", "22.5 | 31.3 | 346.7 | 12.2 | -4.3 | -4.3 | 3.013", "25.0 | 31.6 | 398.1 | 13.6 | -4.7 | -4.7 | 3.074", "27.5 | 31.6 | 449.2 | 14.7 | -5.1 | -5.1 | 3.136", "30.0 | 31.4 | 499.6 | 15.9 | -5.6 | -5.6 | 3.197", "32.5 | 30.9 | 548.9 | 16.9 | -6.1 | -6.1 | 3.259"]}, "tests_of_stability_r2SCAN": {"columns": ["strain_percent", "lowest_phonon", "stiffness_of_the_softest_long_wave_GPa"], "rows": ["12.5 | 2.12 THz at q = (0, 0.5, 0.5) | 45.7", "15.0 | 1.76 THz at q = (0, 0.5, 0.5) | 31.8", "17.5 | 1.22i THz at q = (0, 0.5, 0.5) | 16.2", "20.0 | 3.14i THz at q = (0, 0.5, 0.5) | 14.3"]}, "path_PBEsol_strain_percent_and_stress_GPa": "0.0 0.01; 1.0 3.59; 2.5 8.39; 5.0 15.0; 7.5 20.2; 10.0 24.0; 12.5 26.8; 15.0 28.5; 17.5 29.4; 20.0 29.8; 22.5 30.0; 25.0 30.0; 27.5 29.8; 30.0 29.4", "path_RPBE_strain_percent_and_stress_GPa": "0.0 0.01; 1.0 3.19; 2.5 7.44; 5.0 13.3; 7.5 17.8; 10.0 21.2; 12.5 23.5; 15.0 24.9; 17.5 25.5; 20.0 25.8; 22.5 26.1; 25.0 26.1; 27.5 26.0; 30.0 25.7; 32.5 25.3", "at_the_highest_stress_r2SCAN": {"space_group": "R-3m (166)", "stresses_xx_yy_zz_yz_xz_xy_GPa_tension_positive": [-0.01, -0.01, 31.6, 0.0, 0.0, 0.0], "bonds_in_the_cell_with_their_lengths_unstrained_and_here_ang": ["2 Fe–Al: 2.46 to 3.07", "3 Fe–Fe: 2.84 to 3.01", "3 Al–Al: 2.84 to 3.01", "6 Fe–Al: 2.46 to 2.44"], "structure": {"cell_ang": [[1.914, 1.105, 2.05], [-1.914, 1.105, 2.05], [0.0, -2.21, 2.05]], "atoms_ang": ["Fe 0.000 0.000 0.000", "Al 0.000 0.000 3.074"]}}, "notes_on_the_results": {"doubts": ["At the highest stress, r²SCAN has a state with moments of up to 2.2 μB that is 217.3 meV an atom lower. On the same structure its stress is about 19.5 GPa, against 31.6 without spin."]}, "run_times": ["r²SCAN relaxation of the crystal, in VASP (2 atoms): 141 s on 16 vCPUs (AMD EPYC).", "r²SCAN relaxations along the path, in VASP (2 atoms): 720 s on 16 vCPUs (AMD EPYC).", "r²SCAN single point at the peak, and a trial of moments, in VASP (2 atoms): 144 s on 16 vCPUs (AMD EPYC).", "r²SCAN phonons and stiffness of the unstrained crystal, in VASP (32 atoms): 2,928 s on 32 vCPUs (AMD EPYC).", "r²SCAN phonons and stiffness of the strained crystal, in VASP, 4 runs (32 atoms): 5,287 to 7,006 s each on 32 vCPUs (AMD EPYC, Intel Xeon).", "PBEsol relaxation of the crystal, in VASP (2 atoms): 16 s on 16 vCPUs (Intel Xeon).", "PBEsol relaxations along the path, in VASP (2 atoms): 260 s on 16 vCPUs (AMD EPYC).", "RPBE relaxation of the crystal, in VASP (2 atoms): 35 s on 16 vCPUs (AMD EPYC).", "RPBE relaxations along the path, in VASP (2 atoms): 282 s on 16 vCPUs (Intel Xeon)."]}